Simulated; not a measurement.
{"series": "Local modes of an atom on a site of S in bulk 2H-MoS₂", "what_changes": "the atom, with its charge", "about": "These values are gathered from the members' own records, and the series may have further members that aren't given here. A pair of members is compared in the methods that have both. The methods disagree on it if two put it in opposite orders, each by more than any stated margin, and it's otherwise too close to tell if one is within that margin. Signs are counted likewise. A percentage is null where the mean size is within the margin. Agreement between methods doesn't show that they're right.", "quantities": [{"quantity": "the harmonic wavenumber of the highest local vibrational mode of the defect's light atoms and their neighbours, in cm⁻¹", "methods_and_checks": ["Plane-wave PAW DFT in VASP, by finite displacements, in cells of 64 to 224 sites. Each method relaxes the defect itself, on one fixed lattice. A mode counts as local only outside the host's phonon bands, so a defect with none may still vibrate faster than one whose mode lies in a gap between them. Another method's value is for the mode that is highest in r²SCAN, though it may not be that method's own highest. It's r²SCAN's value times their ratio, which may be from a smaller cell or fewer k-points. A small v is a vacancy. For modes of heavier atoms, r²SCAN passed a check against 45 measured lines in semiconductors, with none in an oxide. It found no mode for one. Its harmonic values of the rest were 2.0% off on average and 9% at worst, and its changes between defects in one host were 8% off, with the right sign in 269 of the 270 that were over 3%. HSE06 was about 2% off, and PBEsol and RPBE 3 to 4% too low."], "members": [{"member": "C_S(-1)", "note": "In r²SCAN it lies 24% above the host's phonon bands. The light atom with the largest share is C (92%), which is nearest to Mo at 2.04 Å and Mo at 2.04 Å.", "r²SCAN": 590.0, "HSE06": 592.0, "PBEsol": 588.0, "RPBE": 580.0}, {"member": "C_S(0)", "note": "In r²SCAN it lies 31% above the host's phonon bands. The light atom with the largest share is C (92%), which is nearest to Mo at 2.01 Å and Mo at 2.01 Å.", "r²SCAN": 622.0, "HSE06": 635.0, "PBEsol": 617.0, "RPBE": 609.0}, {"member": "N_S(-1)", "note": "In r²SCAN it lies 23% above the host's phonon bands. The light atom with the largest share is N (87%), which is nearest to Mo at 2.02 Å and Mo at 2.02 Å.", "r²SCAN": 586.0, "HSE06": 595.0, "PBEsol": 572.0, "RPBE": 564.0}, {"member": "N_S(0)", "note": "In r²SCAN it lies 26% above the host's phonon bands. The light atom with the largest share is N (87%), which is nearest to Mo at 2.00 Å and Mo at 2.01 Å.", "r²SCAN": 598.0, "HSE06": 613.0, "PBEsol": 584.0, "RPBE": 576.0}, {"member": "O_S(0)", "note": "In r²SCAN it lies 17% above the host's phonon bands. The light atom with the largest share is O (83%), which is nearest to Mo at 2.06 Å and Mo at 2.06 Å.", "r²SCAN": 555.0, "HSE06": 567.0, "PBEsol": 542.0, "RPBE": 533.0}], "agreement": {"margin": 10.0, "all methods": {"on_each_member's_sign": {"agree": 5, "disagree": 0}, "on_each_pair's_order": {"agree": 8, "disagree": 0, "too_close_to_tell": 2}}, "HSE06 against r²SCAN": {"on_each_member's_sign": {"agree": 5, "disagree": 0}, "on_each_pair's_order": {"agree": 8, "disagree": 0, "too_close_to_tell": 2}, "mean_difference": 10.2, "mean_absolute_difference_as_percent_of_the_mean_size": 1.7, "mean_absolute_difference_in_changes_between_members_as_percent_of_their_mean_size": 20.5}, "PBEsol against r²SCAN": {"on_each_member's_sign": {"agree": 5, "disagree": 0}, "on_each_pair's_order": {"agree": 8, "disagree": 0, "too_close_to_tell": 2}, "mean_difference": -9.6, "mean_absolute_difference_as_percent_of_the_mean_size": 1.6, "mean_absolute_difference_in_changes_between_members_as_percent_of_their_mean_size": 22.6}, "RPBE against r²SCAN": {"on_each_member's_sign": {"agree": 5, "disagree": 0}, "on_each_pair's_order": {"agree": 8, "disagree": 0, "too_close_to_tell": 2}, "mean_difference": -17.8, "mean_absolute_difference_as_percent_of_the_mean_size": 3.0, "mean_absolute_difference_in_changes_between_members_as_percent_of_their_mean_size": 22.6}}}]}